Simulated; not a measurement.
{"series": "Ir clusters on monolayer 1T-PtSe₂", "what_changes": "the number of atoms", "about": "These values are gathered from the members' own records, and the series may have further members that aren't given here. A pair of members is compared in the methods that have both. The methods disagree on it if two put it in opposite orders, each by more than any stated margin, and it's otherwise too close to tell if one is within that margin. Signs are counted likewise. A percentage is null where the mean size is within the margin. Agreement between methods doesn't show that they're right.", "quantities": [{"quantity": "heaped less flat, for the whole cluster (positive if flat is lower), in eV", "methods_and_checks": ["Slab DFT in our DFT code, on the lowest flat and heaped clusters that a search with learned potentials and DFT found. Each semilocal method relaxed those, and any hybrid's or VASP's values are single points. A positive binding is a gain. One that breaks or much stretches a bond of the slab counts as reacted, and is used only where no other was found, or where most clusters react. A cluster is heaped if an atom sits on top of others, or stands over 1.2 Å above one and clearly further from the slab, so an upright one counts. Any other is called flat, and can be tilted, puckered or even three-dimensional. Either may be a saddle. This method missed our own marks against measurements. In r²SCAN+rVV10, dimers' binding on metals had a median error of 47% (0.09 eV; always guessing the measured median gives 34%), too strong in 6 of 14, with the right sign in 10 of 11 changes over 0.1 eV. Lone atoms' binding, nearly all on metals, had a median error of 26% (0.53 eV; always guessing the measured median gives 15%), too strong in 21 of 26, with the right sign in 48 of 62 changes over 0.1 eV. Whether the flat cluster of six is the lower gave the observed wetting in 50 of 59 pairs, and wrongly said 'wets' in 9 and 'does not wet' in 0, while guessing that metals alone are wetted gets 50. No nitride, silica or passivated face was among these. The search can miss a form's lowest cluster, and the slab, its mesh or a sheet's cell can be too small. A search of twice the effort from another seed, on 25 random pairs whose surface mostly stays intact, ended over 0.1 eV lower for 8 of 129 structures and as much higher for 1 (by at most 1.2 eV, or 11% of that one's binding against free atoms). It found 6 forms that the first hadn't, and missed 3. With a denser mesh (and a metal one layer thicker) or a wider sheet, the binding per atom of 12 clusters of four against free atoms moved by at most 0.09 eV (2%). Heaped less flat moved by at most 0.11 eV (10% of its mean size), but for one case whose new search missed the lowest heap, by 2.0 eV."], "members": [{"member": "2 atoms", "note": "Its flat form's atoms differ in height by 1.5 Å, so that form isn't a level layer. A reacted structure lies 1.8 eV lower in r²SCAN+rVV10. Its own record lists doubts.", "r²SCAN+rVV10": 0.19, "HSE06+D3(BJ)": 0.32}, {"member": "3 atoms", "note": "Its flat form's atoms differ in height by 1.0 Å, so that form isn't a level layer. A reacted structure lies 3.8 eV lower in r²SCAN+rVV10. Its own record lists doubts.", "r²SCAN+rVV10": -0.13, "PBEsol": -0.12, "rev-vdW-DF2": -0.09}, {"member": "5 atoms", "note": "A reacted structure lies 2.0 eV lower in r²SCAN+rVV10. Its own record lists doubts.", "r²SCAN+rVV10": -1.25, "PBEsol": -1.5, "rev-vdW-DF2": -1.2}, {"member": "6 atoms", "note": "A reacted structure lies 1.7 eV lower in r²SCAN+rVV10. Its own record lists doubts.", "r²SCAN+rVV10": -0.56, "PBEsol": -0.55, "rev-vdW-DF2": -0.37, "HSE06+D3(BJ)": -1.04}], "agreement": {"margin": 0.05, "all methods": {"on_each_member's_sign": {"agree": 4, "disagree": 0}, "on_each_pair's_order": {"agree": 4, "disagree": 0}}, "PBEsol against r²SCAN+rVV10": {"on_each_member's_sign": {"agree": 3, "disagree": 0}, "on_each_pair's_order": {"agree": 3, "disagree": 0}, "mean_difference": -0.0767, "mean_absolute_difference_as_percent_of_the_mean_size": 13.9, "mean_absolute_difference_in_changes_between_members_as_percent_of_their_mean_size": 23.2}, "rev-vdW-DF2 against r²SCAN+rVV10": {"on_each_member's_sign": {"agree": 3, "disagree": 0}, "on_each_pair's_order": {"agree": 3, "disagree": 0}, "mean_difference": 0.0933, "mean_absolute_difference_as_percent_of_the_mean_size": 14.4, "mean_absolute_difference_in_changes_between_members_as_percent_of_their_mean_size": 13.4}, "HSE06+D3(BJ) against r²SCAN+rVV10": {"on_each_member's_sign": {"agree": 2, "disagree": 0}, "on_each_pair's_order": {"agree": 1, "disagree": 0}, "mean_difference": -0.175, "mean_absolute_difference_as_percent_of_the_mean_size": 81.3, "mean_absolute_difference_in_changes_between_members_as_percent_of_their_mean_size": 81.3}}}, {"quantity": "binding of the last atom, against a lone adatom, in eV", "methods_and_checks": ["Slab DFT in our DFT code, on the lowest flat and heaped clusters that a search with learned potentials and DFT found. Each semilocal method relaxed those, and any hybrid's or VASP's values are single points. A positive binding is a gain. One that breaks or much stretches a bond of the slab counts as reacted, and is used only where no other was found, or where most clusters react. A cluster is heaped if an atom sits on top of others, or stands over 1.2 Å above one and clearly further from the slab, so an upright one counts. Any other is called flat, and can be tilted, puckered or even three-dimensional. Either may be a saddle. This method missed our own marks against measurements. In r²SCAN+rVV10, dimers' binding on metals had a median error of 47% (0.09 eV; always guessing the measured median gives 34%), too strong in 6 of 14, with the right sign in 10 of 11 changes over 0.1 eV. Lone atoms' binding, nearly all on metals, had a median error of 26% (0.53 eV; always guessing the measured median gives 15%), too strong in 21 of 26, with the right sign in 48 of 62 changes over 0.1 eV. Whether the flat cluster of six is the lower gave the observed wetting in 50 of 59 pairs, and wrongly said 'wets' in 9 and 'does not wet' in 0, while guessing that metals alone are wetted gets 50. No nitride, silica or passivated face was among these. The search can miss a form's lowest cluster, and the slab, its mesh or a sheet's cell can be too small. A search of twice the effort from another seed, on 25 random pairs whose surface mostly stays intact, ended over 0.1 eV lower for 8 of 129 structures and as much higher for 1 (by at most 1.2 eV, or 11% of that one's binding against free atoms). It found 6 forms that the first hadn't, and missed 3. With a denser mesh (and a metal one layer thicker) or a wider sheet, the binding per atom of 12 clusters of four against free atoms moved by at most 0.09 eV (2%). Heaped less flat moved by at most 0.11 eV (10% of its mean size), but for one case whose new search missed the lowest heap, by 2.0 eV."], "members": [{"member": "2 atoms", "note": "Its flat form's atoms differ in height by 1.5 Å, so that form isn't a level layer. A reacted structure lies 1.8 eV lower in r²SCAN+rVV10. Its own record lists doubts.", "r²SCAN+rVV10": 1.51, "PBEsol": 1.45, "HSE06+D3(BJ)": 1.68}, {"member": "3 atoms", "note": "Its flat form's atoms differ in height by 1.0 Å, so that form isn't a level layer. A reacted structure lies 3.8 eV lower in r²SCAN+rVV10. Its own record lists doubts.", "r²SCAN+rVV10": 2.41, "PBEsol": 2.46}, {"member": "4 atoms", "note": "A reacted structure lies 3.9 eV lower in r²SCAN+rVV10. Its own record lists doubts.", "r²SCAN+rVV10": 2.81, "PBEsol": 3.24, "rev-vdW-DF2": 2.84}, {"member": "5 atoms", "note": "A reacted structure lies 2.0 eV lower in r²SCAN+rVV10. Its own record lists doubts.", "r²SCAN+rVV10": 2.86, "PBEsol": 2.42, "rev-vdW-DF2": 2.5}, {"member": "6 atoms", "note": "A reacted structure lies 1.7 eV lower in r²SCAN+rVV10. Its own record lists doubts.", "r²SCAN+rVV10": 2.32, "PBEsol": 2.31, "rev-vdW-DF2": 2.23}], "agreement": {"margin": 0.05, "all methods": {"on_each_member's_sign": {"agree": 5, "disagree": 0}, "on_each_pair's_order": {"agree": 8, "disagree": 0, "too_close_to_tell": 2}}, "PBEsol against r²SCAN+rVV10": {"on_each_member's_sign": {"agree": 5, "disagree": 0}, "on_each_pair's_order": {"agree": 8, "disagree": 0, "too_close_to_tell": 2}, "mean_difference": -0.006, "mean_absolute_difference_as_percent_of_the_mean_size": 8.3, "mean_absolute_difference_in_changes_between_members_as_percent_of_their_mean_size": 58.0}, "rev-vdW-DF2 against r²SCAN+rVV10": {"on_each_member's_sign": {"agree": 3, "disagree": 0}, "on_each_pair's_order": {"agree": 2, "disagree": 0, "too_close_to_tell": 1}, "mean_difference": -0.14, "mean_absolute_difference_as_percent_of_the_mean_size": 6.0, "mean_absolute_difference_in_changes_between_members_as_percent_of_their_mean_size": 72.2}}}, {"quantity": "energy per atom over the bulk metal, in eV", "methods_and_checks": ["Slab DFT in our DFT code, on the lowest flat and heaped clusters that a search with learned potentials and DFT found. Each semilocal method relaxed those, and any hybrid's or VASP's values are single points. A positive binding is a gain. One that breaks or much stretches a bond of the slab counts as reacted, and is used only where no other was found, or where most clusters react. A cluster is heaped if an atom sits on top of others, or stands over 1.2 Å above one and clearly further from the slab, so an upright one counts. Any other is called flat, and can be tilted, puckered or even three-dimensional. Either may be a saddle. This method missed our own marks against measurements. In r²SCAN+rVV10, dimers' binding on metals had a median error of 47% (0.09 eV; always guessing the measured median gives 34%), too strong in 6 of 14, with the right sign in 10 of 11 changes over 0.1 eV. Lone atoms' binding, nearly all on metals, had a median error of 26% (0.53 eV; always guessing the measured median gives 15%), too strong in 21 of 26, with the right sign in 48 of 62 changes over 0.1 eV. Whether the flat cluster of six is the lower gave the observed wetting in 50 of 59 pairs, and wrongly said 'wets' in 9 and 'does not wet' in 0, while guessing that metals alone are wetted gets 50. No nitride, silica or passivated face was among these. The search can miss a form's lowest cluster, and the slab, its mesh or a sheet's cell can be too small. A search of twice the effort from another seed, on 25 random pairs whose surface mostly stays intact, ended over 0.1 eV lower for 8 of 129 structures and as much higher for 1 (by at most 1.2 eV, or 11% of that one's binding against free atoms). It found 6 forms that the first hadn't, and missed 3. With a denser mesh (and a metal one layer thicker) or a wider sheet, the binding per atom of 12 clusters of four against free atoms moved by at most 0.09 eV (2%). Heaped less flat moved by at most 0.11 eV (10% of its mean size), but for one case whose new search missed the lowest heap, by 2.0 eV."], "members": [{"member": "2 atoms", "note": "Its flat form's atoms differ in height by 1.5 Å, so that form isn't a level layer. A reacted structure lies 1.8 eV lower in r²SCAN+rVV10. Its own record lists doubts.", "r²SCAN+rVV10": 3.94, "PBEsol": 3.89}, {"member": "3 atoms", "note": "Its flat form's atoms differ in height by 1.0 Å, so that form isn't a level layer. A reacted structure lies 3.8 eV lower in r²SCAN+rVV10. Its own record lists doubts.", "r²SCAN+rVV10": 3.39, "PBEsol": 3.31, "rev-vdW-DF2": 3.19}, {"member": "4 atoms", "note": "A reacted structure lies 3.9 eV lower in r²SCAN+rVV10. Its own record lists doubts.", "r²SCAN+rVV10": 3.01, "PBEsol": 2.83, "rev-vdW-DF2": 2.78}, {"member": "5 atoms", "note": "A reacted structure lies 2.0 eV lower in r²SCAN+rVV10. Its own record lists doubts.", "r²SCAN+rVV10": 2.78, "PBEsol": 2.7, "rev-vdW-DF2": 2.61}, {"member": "6 atoms", "note": "A reacted structure lies 1.7 eV lower in r²SCAN+rVV10. Its own record lists doubts.", "r²SCAN+rVV10": 2.71, "PBEsol": 2.63, "rev-vdW-DF2": 2.53}], "agreement": {"margin": 0.04, "all methods": {"on_each_member's_sign": {"agree": 5, "disagree": 0}, "on_each_pair's_order": {"agree": 10, "disagree": 0}}, "PBEsol against r²SCAN+rVV10": {"on_each_member's_sign": {"agree": 5, "disagree": 0}, "on_each_pair's_order": {"agree": 10, "disagree": 0}, "mean_difference": -0.094, "mean_absolute_difference_as_percent_of_the_mean_size": 3.0, "mean_absolute_difference_in_changes_between_members_as_percent_of_their_mean_size": 8.5}, "rev-vdW-DF2 against r²SCAN+rVV10": {"on_each_member's_sign": {"agree": 4, "disagree": 0}, "on_each_pair's_order": {"agree": 6, "disagree": 0}, "mean_difference": -0.195, "mean_absolute_difference_as_percent_of_the_mean_size": 6.6, "mean_absolute_difference_in_changes_between_members_as_percent_of_their_mean_size": 8.8}}}]}